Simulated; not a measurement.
{"series": "Guests on sites of Zn at the I2 stacking fault on (0 0 0 1) in wurtzite ZnO", "what_changes": "the guest", "about": "These values are gathered from the members' own records, and the series may have further members that aren't given here. A pair of members is compared in the methods that have both. The methods disagree on it if two put it in opposite orders, each by more than any stated margin, and it's otherwise too close to tell if one is within that margin. Signs are counted likewise. A percentage is null where the mean size is within the margin. Agreement between methods doesn't show that they're right.", "quantities": [{"quantity": "the segregation energy on the site nearest the fault's middle, in eV", "methods_and_checks": [{"for": ["Li on a site of Zn, at a charge of −1", "Na on a site of Zn, at a charge of −1", "Cu on a site of Zn, at a charge of −1", "Ag on a site of Zn, at a charge of −1"], "about": "Each energy is against a site far from the fault, and is negative where the fault binds the guest. The fault is polar: in r²SCAN an electron's potential energy steps by −0.168 eV across it, as the height rises towards the cation face. So a negative guest lies 0.168 eV higher anywhere below the fault, until free carriers screen the step. Its energies are shifted to count from the crystal on the other side, with the repeated cell's own field taken out. Every method takes r²SCAN's step, so they agree more than they otherwise would. r²SCAN relaxed a member in our DFT code, with plane waves and PAW, and any other functional is a single point on that structure, scaled to its own volume but for HSE06 and TASK. No segregation energy has been checked against a measurement."}, {"for": ["Be on a site of Zn, neutral", "Mg on a site of Zn, neutral", "Ca on a site of Zn, neutral", "Mn on a site of Zn, neutral", "Co on a site of Zn, neutral", "Cd on a site of Zn, neutral", "Hg on a site of Zn, neutral"], "about": "Each energy is against a site far from the fault, and is negative where the fault binds the guest. r²SCAN relaxed a member in our DFT code, with plane waves and PAW, and any other functional is a single point on that structure, scaled to its own volume but for HSE06 and TASK. No segregation energy has been checked against a measurement."}, {"for": ["Al on a site of Zn, at a charge of +1", "Sc on a site of Zn, at a charge of +1", "Fe on a site of Zn, at a charge of +1", "Ga on a site of Zn, at a charge of +1", "In on a site of Zn, at a charge of +1"], "about": "Each energy is against a site far from the fault, and is negative where the fault binds the guest. The fault is polar: in r²SCAN an electron's potential energy steps by −0.168 eV across it, as the height rises towards the cation face. So a positive guest lies 0.168 eV higher anywhere above the fault, until free carriers screen the step. Its energies are shifted to count from the crystal on the other side, with the repeated cell's own field taken out. Every method takes r²SCAN's step, so they agree more than they otherwise would. r²SCAN relaxed a member in our DFT code, with plane waves and PAW, and any other functional is a single point on that structure, scaled to its own volume but for HSE06 and TASK. No segregation energy has been checked against a measurement."}], "members": [{"member": "Li on a site of Zn, at a charge of −1", "r2SCAN": 0.076, "HSE06": 0.079, "PBEsol": 0.075}, {"member": "Be on a site of Zn, neutral", "r2SCAN": 0.025, "HSE06": 0.036, "PBEsol": 0.018}, {"member": "Na on a site of Zn, at a charge of −1", "r2SCAN": 0.067, "HSE06": 0.059, "PBEsol": 0.072}, {"member": "Mg on a site of Zn, neutral", "r2SCAN": 0.023, "HSE06": 0.024, "PBEsol": 0.022}, {"member": "Al on a site of Zn, at a charge of +1", "r2SCAN": 0.127, "HSE06": 0.129, "PBEsol": 0.122}, {"member": "Ca on a site of Zn, neutral", "r2SCAN": 0.025, "HSE06": 0.013, "PBEsol": 0.028}, {"member": "Sc on a site of Zn, at a charge of +1", "r2SCAN": 0.142, "HSE06": 0.14, "PBEsol": 0.139}, {"member": "Mn on a site of Zn, neutral", "r2SCAN": -0.024, "HSE06": -0.019, "PBEsol": -0.029}, {"member": "Fe on a site of Zn, at a charge of +1", "r2SCAN": 0.106, "HSE06": 0.109, "PBEsol": 0.102}, {"member": "Co on a site of Zn, neutral", "r2SCAN": -0.013, "HSE06": -0.005, "PBEsol": -0.022}, {"member": "Cu on a site of Zn, at a charge of −1", "note": "In HSE06 our DFT code warned of gap_may_close. That is a numerical caution on a cell with little or no gap, and not a finding. At some sites the cell has almost no gap, so a level is partly filled, and the guest needn't have the cell's charge.", "r2SCAN": 0.048, "HSE06": -0.045, "PBEsol": 0.03}, {"member": "Ga on a site of Zn, at a charge of +1", "r2SCAN": 0.121, "HSE06": 0.12, "PBEsol": 0.119}, {"member": "Ag on a site of Zn, at a charge of −1", "r2SCAN": -0.006, "HSE06": -0.021, "PBEsol": 0.0, "r2SCAN in VASP": 0.001}, {"member": "Cd on a site of Zn, neutral", "r2SCAN": -0.022, "HSE06": -0.032, "PBEsol": -0.017}, {"member": "In on a site of Zn, at a charge of +1", "r2SCAN": 0.117, "HSE06": 0.109, "PBEsol": 0.117}, {"member": "Hg on a site of Zn, neutral", "r2SCAN": -0.065, "HSE06": -0.078, "PBEsol": -0.053}], "agreement": {"margin": 0.01, "all methods": {"on_each_member's_sign": {"agree": 13, "disagree": 1, "too_close_to_tell": 2}, "on_each_pair's_order": {"agree": 100, "disagree": 9, "too_close_to_tell": 11}}, "HSE06 against r2SCAN": {"on_each_member's_sign": {"agree": 13, "disagree": 1, "too_close_to_tell": 2}, "on_each_pair's_order": {"agree": 101, "disagree": 7, "too_close_to_tell": 12}, "mean_difference": -0.00806, "mean_absolute_difference_as_percent_of_the_mean_size": 19.4, "mean_absolute_difference_in_changes_between_members_as_percent_of_their_mean_size": 26.2}, "PBEsol against r2SCAN": {"on_each_member's_sign": {"agree": 15, "disagree": 0, "too_close_to_tell": 1}, "on_each_pair's_order": {"agree": 107, "disagree": 0, "too_close_to_tell": 13}, "mean_difference": -0.0015, "mean_absolute_difference_as_percent_of_the_mean_size": 8.5, "mean_absolute_difference_in_changes_between_members_as_percent_of_their_mean_size": 10.5}}}, {"quantity": "the segregation energy on the next site, 2.3 Å from the fault's middle, in eV", "methods_and_checks": [{"for": ["Li on a site of Zn, at a charge of −1", "Na on a site of Zn, at a charge of −1", "Cu on a site of Zn, at a charge of −1", "Ag on a site of Zn, at a charge of −1"], "about": "Each energy is against a site far from the fault, and is negative where the fault binds the guest. The fault is polar: in r²SCAN an electron's potential energy steps by −0.168 eV across it, as the height rises towards the cation face. So a negative guest lies 0.168 eV higher anywhere below the fault, until free carriers screen the step. Its energies are shifted to count from the crystal on the other side, with the repeated cell's own field taken out. Every method takes r²SCAN's step, so they agree more than they otherwise would. r²SCAN relaxed a member in our DFT code, with plane waves and PAW, and any other functional is a single point on that structure, scaled to its own volume but for HSE06 and TASK. No segregation energy has been checked against a measurement."}, {"for": ["Be on a site of Zn, neutral", "Mg on a site of Zn, neutral", "Ca on a site of Zn, neutral", "Mn on a site of Zn, neutral", "Co on a site of Zn, neutral", "Cd on a site of Zn, neutral", "Hg on a site of Zn, neutral"], "about": "Each energy is against a site far from the fault, and is negative where the fault binds the guest. r²SCAN relaxed a member in our DFT code, with plane waves and PAW, and any other functional is a single point on that structure, scaled to its own volume but for HSE06 and TASK. No segregation energy has been checked against a measurement."}, {"for": ["Al on a site of Zn, at a charge of +1", "Sc on a site of Zn, at a charge of +1", "Fe on a site of Zn, at a charge of +1", "Ga on a site of Zn, at a charge of +1", "In on a site of Zn, at a charge of +1"], "about": "Each energy is against a site far from the fault, and is negative where the fault binds the guest. The fault is polar: in r²SCAN an electron's potential energy steps by −0.168 eV across it, as the height rises towards the cation face. So a positive guest lies 0.168 eV higher anywhere above the fault, until free carriers screen the step. Its energies are shifted to count from the crystal on the other side, with the repeated cell's own field taken out. Every method takes r²SCAN's step, so they agree more than they otherwise would. r²SCAN relaxed a member in our DFT code, with plane waves and PAW, and any other functional is a single point on that structure, scaled to its own volume but for HSE06 and TASK. No segregation energy has been checked against a measurement."}], "members": [{"member": "Li on a site of Zn, at a charge of −1", "r2SCAN": 0.154, "HSE06": 0.165, "PBEsol": 0.148}, {"member": "Be on a site of Zn, neutral", "r2SCAN": 0.018, "HSE06": 0.024, "PBEsol": 0.013}, {"member": "Na on a site of Zn, at a charge of −1", "r2SCAN": 0.143, "HSE06": 0.149, "PBEsol": 0.142}, {"member": "Mg on a site of Zn, neutral", "r2SCAN": 0.007, "HSE06": 0.007, "PBEsol": 0.006}, {"member": "Al on a site of Zn, at a charge of +1", "r2SCAN": 0.032, "HSE06": 0.024, "PBEsol": 0.033}, {"member": "Ca on a site of Zn, neutral", "r2SCAN": -0.011, "HSE06": -0.015, "PBEsol": -0.004}, {"member": "Sc on a site of Zn, at a charge of +1", "r2SCAN": 0.023, "HSE06": 0.014, "PBEsol": 0.031}, {"member": "Mn on a site of Zn, neutral", "r2SCAN": -0.014, "HSE06": -0.014, "PBEsol": -0.017}, {"member": "Fe on a site of Zn, at a charge of +1", "r2SCAN": 0.026, "HSE06": 0.016, "PBEsol": 0.031}, {"member": "Co on a site of Zn, neutral", "r2SCAN": -0.008, "HSE06": -0.005, "PBEsol": -0.015}, {"member": "Cu on a site of Zn, at a charge of −1", "note": "In HSE06 our DFT code warned of gap_may_close. That is a numerical caution on a cell with little or no gap, and not a finding. At some sites the cell has almost no gap, so a level is partly filled, and the guest needn't have the cell's charge.", "r2SCAN": 0.118, "HSE06": 0.118, "PBEsol": 0.105}, {"member": "Ga on a site of Zn, at a charge of +1", "r2SCAN": 0.029, "HSE06": 0.021, "PBEsol": 0.032}, {"member": "Ag on a site of Zn, at a charge of −1", "r2SCAN": 0.115, "HSE06": 0.117, "PBEsol": 0.109, "r2SCAN in VASP": 0.12}, {"member": "Cd on a site of Zn, neutral", "r2SCAN": -0.017, "HSE06": -0.022, "PBEsol": -0.013}, {"member": "In on a site of Zn, at a charge of +1", "r2SCAN": 0.015, "HSE06": 0.004, "PBEsol": 0.022}, {"member": "Hg on a site of Zn, neutral", "r2SCAN": -0.032, "HSE06": -0.039, "PBEsol": -0.027}], "agreement": {"margin": 0.01, "all methods": {"on_each_member's_sign": {"agree": 12, "disagree": 0, "too_close_to_tell": 4}, "on_each_pair's_order": {"agree": 91, "disagree": 0, "too_close_to_tell": 29}}, "HSE06 against r2SCAN": {"on_each_member's_sign": {"agree": 13, "disagree": 0, "too_close_to_tell": 3}, "on_each_pair's_order": {"agree": 97, "disagree": 0, "too_close_to_tell": 23}, "mean_difference": -0.00212, "mean_absolute_difference_as_percent_of_the_mean_size": 11.8, "mean_absolute_difference_in_changes_between_members_as_percent_of_their_mean_size": 11.7}, "PBEsol against r2SCAN": {"on_each_member's_sign": {"agree": 13, "disagree": 0, "too_close_to_tell": 3}, "on_each_pair's_order": {"agree": 96, "disagree": 0, "too_close_to_tell": 24}, "mean_difference": -0.000125, "mean_absolute_difference_as_percent_of_the_mean_size": 10.8, "mean_absolute_difference_in_changes_between_members_as_percent_of_their_mean_size": 10.9}}}]}